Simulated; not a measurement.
{"material": "amorphous Ge₁₈Se₆₅.₆S₁₆.₄", "family": "chalcogenide glasses", "design": {"Ge": 18, "As": 0, "Sb": 0, "Si": 0, "Ga": 0, "chalcogens": {"Se": 80, "S": 20}}, "nominal_atomic_percent": {"Ge": 18, "Se": 65.6, "S": 16.4}, "method": "One small cell of this glass, which a learned potential quenched from the melt. r²SCAN-D3 in the DFT code relaxed the atoms without spin, in a cell whose volume the potential had set, and HSE06 was run on the result. A gap lies between a cell's highest filled and lowest empty levels at Γ. The gap without tail states leaves about four orbitals per hundred atoms out of each band. The formation energy is from the elements' crystals, with no correction. The quench is many orders of magnitude faster than any real melt's, and the glass has no hydrogen or pores, so a deposited film may be denser or lighter. This composition may crystallise or unmix when it is really melted. In tests r²SCAN-D3 lowered the potential's resting cells by 20 to 75 meV/atom, so the potential's structures are approximate.", "check_against_measurements": "None of these values has been checked against measurements.", "atoms_in_the_cell": {"Ge": 14, "S": 13, "Se": 51}, "shows_crystalline_order": false, "formation_energy_ev_per_atom": -0.1, "r2scan_gap_ev": 1.537, "r2scan_gap_without_tail_states_ev": 2.005, "hse06_gap_ev": 2.181, "hse06_gap_without_tail_states_ev": 2.672, "relaxation": {"converged": true, "steps": 37, "energy_change_ev": -3.495, "largest_force_left_ev_per_angstrom": 0.025}, "structure_from_the_learned_potential": {"cubic_cell_side_angstrom": 13.542, "positions_angstrom": {"Ge": [[8.225, 7.448, 7.903], [1.129, 12.924, 2.825], [6.771, 11.508, 4.887], [3.253, 1.537, 2.695], [2.676, 10.628, 8.931], [1.613, 4.804, 3.067], [6.027, 10.037, 7.842], [7.768, 4.908, 12.533], [12.946, 6.443, 0.997], [0.361, 5.549, 10.043], [0.988, 11.792, 11.127], [12.421, 12.321, 0.241], [7.589, 1.991, 13.194], [11.162, 5.601, 8.238]], "S": [[12.792, 7.512, 12.57], [12.949, 6.909, 8.547], [2.279, 0.29, 1.113], [6.723, 3.815, 0.631], [10.609, 11.017, 13.521], [2.316, 2.836, 10.559], [7.904, 9.424, 8.865], [6.218, 9.504, 5.681], [9.567, 2.163, 2.593], [0.677, 10.05, 9.736], [11.632, 3.493, 8.847], [0.672, 11.096, 13.222], [4.619, 8.788, 1.47]], "Se": [[1.923, 5.16, 5.412], [4.182, 8.819, 8.735], [7.373, 13.054, 6.583], [12.446, 12.629, 6.387], [2.117, 4.335, 8.964], [9.098, 12.805, 10.813], [8.646, 11.392, 3.424], [10.459, 2.156, 6.097], [9.349, 6.274, 9.616], [6.11, 6.433, 7.42], [2.381, 7.468, 5.318], [3.491, 3.77, 2.028], [11.34, 7.32, 2.535], [13.358, 9.631, 3.75], [1.544, 6.855, 1.889], [5.922, 0.582, 12.224], [1.232, 6.858, 11.826], [6.954, 4.435, 6.523], [12.335, 12.938, 2.53], [5.5, 0.801, 3.103], [10.473, 10.957, 11.326], [8.841, 3.056, 11.482], [4.826, 12.152, 3.674], [9.263, 0.923, 4.446], [3.275, 12.226, 10.598], [0.241, 8.387, 5.694], [10.882, 0.375, 7.575], [4.223, 3.292, 11.617], [7.294, 12.192, 12.176], [10.591, 5.558, 5.942], [5.394, 6.729, 1.656], [9.545, 5.914, 1.936], [5.806, 12.372, 8.244], [8.065, 9.308, 2.49], [9.355, 6.524, 13.21], [12.719, 4.111, 0.539], [13.201, 0.131, 10.53], [12.303, 4.017, 10.913], [5.351, 6.506, 4.01], [4.215, 5.651, 11.875], [6.994, 4.821, 4.216], [6.377, 6.157, 11.066], [12.384, 0.847, 12.637], [1.884, 10.688, 3.291], [1.836, 0.959, 4.49], [9.545, 7.679, 5.921], [13.145, 3.522, 2.812], [8.934, 0.66, 1.097], [0.847, 13.229, 7.559], [2.379, 11.628, 6.787], [6.447, 9.909, 0.867]]}}, "structure_relaxed_by_dft": {"cubic_cell_side_angstrom": 13.542, "positions_angstrom": {"Ge": [[8.103, 7.429, 7.762], [1.485, 12.987, 3.047], [6.534, 12.025, 5.018], [3.358, 1.797, 2.889], [2.755, 11.056, 9.077], [1.48, 4.884, 3.066], [6.079, 10.435, 7.96], [7.713, 4.135, 12.391], [12.9, 6.316, 0.711], [0.184, 5.192, 9.857], [0.941, 11.941, 11.261], [12.599, 12.133, 0.566], [7.773, 1.194, 13.285], [10.899, 5.299, 8.054]], "S": [[12.905, 7.438, 12.313], [12.814, 6.455, 8.264], [2.529, 0.421, 1.32], [6.606, 2.984, 0.433], [10.968, 10.597, 0.521], [1.753, 2.693, 11.064], [8.0, 9.494, 8.614], [5.522, 10.201, 5.828], [10.074, 1.828, 2.092], [0.817, 10.227, 9.825], [11.303, 3.23, 8.782], [0.918, 11.188, 13.356], [5.599, 10.105, 0.865]], "Se": [[1.15, 5.125, 5.415], [4.356, 9.324, 9.156], [6.085, 0.303, 6.442], [12.368, 12.206, 6.59], [1.727, 3.592, 9.014], [9.483, 12.087, 11.008], [8.826, 11.515, 4.555], [11.053, 2.041, 5.584], [9.242, 6.241, 9.482], [5.893, 6.668, 7.294], [2.53, 6.937, 5.964], [3.597, 4.064, 2.363], [11.11, 7.075, 2.092], [0.55, 9.673, 4.212], [1.382, 6.877, 1.807], [6.116, 13.313, 12.388], [1.235, 6.579, 11.473], [6.085, 5.213, 5.435], [12.673, 12.732, 2.843], [5.662, 1.31, 3.249], [10.647, 10.278, 11.898], [9.096, 2.323, 11.671], [5.468, 12.528, 2.952], [9.299, 2.388, 4.069], [3.122, 12.69, 10.764], [1.143, 8.807, 6.274], [10.661, 0.141, 6.998], [3.778, 2.717, 11.844], [7.236, 11.436, 11.413], [10.133, 5.323, 5.818], [4.934, 8.008, 0.819], [9.557, 5.393, 1.77], [6.505, 12.716, 8.513], [8.315, 9.61, 3.267], [8.554, 6.144, 13.289], [13.001, 3.978, 0.33], [12.707, 13.46, 10.783], [11.904, 3.946, 10.799], [4.476, 7.557, 3.047], [4.355, 4.999, 12.152], [6.574, 6.505, 3.613], [6.226, 5.073, 10.753], [12.272, 0.634, 12.984], [2.448, 10.836, 3.399], [1.934, 1.156, 4.667], [9.595, 7.622, 5.927], [13.179, 3.439, 2.594], [8.932, 0.042, 1.456], [0.637, 13.41, 7.714], [2.505, 12.249, 7.005], [7.814, 10.16, 1.023]]}}, "run_times": ["a learned potential's quench at 0.5 K/ps in LAMMPS, 4 melts to a run, 4 runs (399 to 401 atoms): 5,614 to 5,779 s each on 4 vCPUs (AMD EPYC).", "a learned potential's quench of 6 small cells in LAMMPS (79 atoms): 238 s on 4 vCPUs (AMD EPYC).", "r²SCAN-D3 relaxation, 6 runs (78 to 81 atoms): 350 to 1,042 s each on 16 vCPUs (AMD EPYC, Intel Xeon).", "r²SCAN-D3 single point, 6 runs (78 to 81 atoms): 10 to 23 s each on 16 vCPUs (AMD EPYC, Intel Xeon).", "HSE06 single point, 6 runs (78 to 81 atoms): 39 to 70 s each on 16 vCPUs (AMD EPYC, Intel Xeon)."]}